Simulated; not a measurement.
{"property": "segregation of a dopant, solute or vacancy to a planar fault", "host": "Ru", "host_structure": "hcp", "fault": "top of the slip by 1/3[1 -1 0 0] on (0 0 0 1)", "guest": "Rh on a site of Ru", "series": ["Guests on sites of Ru at the top of the slip by 1/3[1 -1 0 0] on (0 0 0 1) in hcp Ru"], "definition": "A segregation energy is that of the cell with the guest at a site, less that with it at the reference, 9.7 Å from the fault's middle. A negative one means that the fault binds the guest. The crystal has slipped by 0.56 of the vector, where its energy is highest, so a negative one lowers the barrier to slip.", "method": "r²SCAN, with plane waves and PAW, in a fixed periodic cell of 120 sites, in which the faults lie 21 Å apart and the guest 9.4 Å from its images. The learned potential PET-MAD, which knows no charge, relaxed 15 starts, with the guest or its neighbours pushed off each site. r²SCAN relaxed every atom, from each ideal site, keeping each start's symmetry, with each atomic plane's centre held sideways. The plane waves faded out smoothly about a cutoff of 450 eV, with Gaussian smearing of 0.2 eV, and energies are taken to zero width. It was relaxed on 4×4×1 k-points, and its energy is on 7×7×2. The DFT code's search for lower electronic states ran on each final structure, on the coarser mesh, and included magnetic ones. PBEsol and RPBE repeated the main sites as single points on r²SCAN's structures, at 360 and 360 eV. The structures were scaled by 0.996 for PBEsol and 1.011 for RPBE, which brings the pure host to that functional's own volume. There is no spin–orbit coupling, and no vibration or temperature. Neighbours are listed out to 3.22 Å, or to 1.22 times the nearest one's distance if that is more.", "known_errors": "These segregation energies haven't been checked against measurements. Wider or longer cells, or denser k-meshes, moved the energies of ten substitutional solutes in nonmagnetic elemental metals by 0.005 eV (5%) on average, and at most by 0.02. Larger cells weren't tried in compounds. A search with three times the starts and no symmetry changed one of 13 cases drawn at random, none of them an interstitial, by over 0.01 eV. That was Ni in TiN, by 0.06, which can leave its site in several directions. A metal's expansion is an estimate, corrected by the finer mesh's stress and a guessed stiffness, and can differ by 0.05 Å from its relaxed structure's.", "doubts": ["Some of these results are doubtful; see the notes after them."], "segregation_energy_on_the_site_nearest_the_fault's_middle_eV": {"r2SCAN": -0.182, "PBEsol": -0.17, "RPBE": -0.17}, "agreement": "The methods agree on the sign. They span 0.012, or 7% of their mean size.", "sites": [{"height_ang": -1.15, "segregation_energy_eV": {"r2SCAN": -0.182, "PBEsol": -0.17, "RPBE": -0.17}, "r2SCAN": {"without_the_guest": {"neighbours_ang": "3 Ru at 2.618, 2 Ru at 2.673, 6 Ru at 2.704, 1 Ru at 3.219", "bader_charge_e": -0.02}, "neighbours_ang": "2 Ru at 2.642, 1 Ru at 2.648, 2 Ru at 2.667, 4 Ru at 2.716, 2 Ru at 2.732, 1 Ru at 3.194", "move_off_the_site_ang": 0.02, "bader_charge_e": -0.24, "segregation_on_the_coarser_mesh_eV": -0.173}}, {"height_ang": -3.25, "segregation_energy_eV": {"r2SCAN": 0.042, "PBEsol": 0.041, "RPBE": 0.04}, "r2SCAN": {"without_the_guest": {"neighbours_ang": "3 Ru at 2.618, 3 Ru at 2.633, 6 Ru at 2.704", "bader_charge_e": 0.02}, "neighbours_ang": "1 Ru at 2.633, 4 Ru at 2.645, 1 Ru at 2.651, 4 Ru at 2.707, 2 Ru at 2.711", "move_off_the_site_ang": 0.0, "bader_charge_e": -0.21, "segregation_on_the_coarser_mesh_eV": 0.044}}, {"height_ang": -5.37, "segregation_energy_eV": {"r2SCAN": -0.006}, "r2SCAN": {"without_the_guest": {"neighbours_ang": "3 Ru at 2.633, 3 Ru at 2.654, 6 Ru at 2.704", "bader_charge_e": 0.0}, "neighbours_ang": "3 Ru at 2.645, 3 Ru at 2.662, 6 Ru at 2.712", "move_off_the_site_ang": 0.0, "bader_charge_e": -0.23, "segregation_on_the_coarser_mesh_eV": 0.005}}, {"height_ang": -7.52, "segregation_energy_eV": {"r2SCAN": -0.04}, "r2SCAN": {"without_the_guest": {"neighbours_ang": "3 Ru at 2.643, 3 Ru at 2.654, 6 Ru at 2.704", "bader_charge_e": -0.01}, "neighbours_ang": "3 Ru at 2.656, 3 Ru at 2.664, 6 Ru at 2.711", "move_off_the_site_ang": 0.0, "bader_charge_e": -0.23, "segregation_on_the_coarser_mesh_eV": -0.037}}, {"height_ang": 9.65, "role": "the reference", "stands_at_eV": 0.0, "r2SCAN": {"without_the_guest": {"neighbours_ang": "3 Ru at 2.636, 3 Ru at 2.643, 6 Ru at 2.704", "bader_charge_e": 0.0}, "neighbours_ang": "3 Ru at 2.650, 3 Ru at 2.655, 6 Ru at 2.710", "move_off_the_site_ang": 0.0, "bader_charge_e": -0.22}}], "change_in_the_fault's_energy_for_each_percent_of_those_sites_mJ_per_m2": {"about": "It's an estimate for dilute guests spread at random, with no segregation. One part sums the energies on the 6 atomic planes of Ru nearest the fault, and is uncertain by about 6.1, from the reference alone. The other is from the fault's own stress, as each per cent changes the lattice by +0.003%, taken as alike along all axes.", "r2SCAN": -7.4, "its_parts": {"from_the_sites": -7.4, "from_the_lattice": 0.0}}, "relaxation_volume_at_the_reference_from_the_cell's_pressure_r2SCAN_ang3": 0.1, "clean_fault_r2SCAN": {"energy_mJ_per_m2": 1026, "expansion_along_the_normal_ang": 0.11, "volume_for_each_site_ang3": 13.57}, "perfect_crystal_r2SCAN": {"space_group": "P6_3/mmc (194)", "unstrained_cell_to_which_the_indices_refer": {"a_ang": 2.704, "b_ang": 2.704, "c_ang": 4.263, "alpha": 90.0, "beta": 90.0, "gamma": 120.0}, "bulk_modulus_at_fixed_shape_and_sites_GPa": 338}, "structures_r2SCAN": {"about": "The atoms are those nearest the guest, in Å from it, with z along the fault's normal.", "cell_ang": [[8.113, -4.684, 0.0], [0.0, 9.368, 0.0], [0.0, 0.874, 21.427]], "at_a_height_of_-1.15_ang": ["Rh 0.000 0.000 0.000", "Ru -1.356 -0.774 -2.132", "Ru 1.356 -0.774 -2.132", "Ru 0.000 1.572 -2.132", "Ru -1.355 0.104 2.295", "Ru 1.355 0.104 2.295", "Ru 2.715 0.003 -0.017", "Ru -2.715 0.003 -0.017", "Ru -1.364 -2.350 -0.022", "Ru 1.364 -2.350 -0.022", "Ru 1.356 2.372 -0.017", "Ru -1.356 2.372 -0.017", "Ru 0.000 -2.239 2.277", "Ru 0.000 2.436 2.279", "Ru 0.000 -3.112 -2.129", "Ru 2.700 1.566 -2.121", "Ru -2.700 1.566 -2.121", "Ru -2.704 -2.237 2.284", "Ru 2.704 -2.237 2.284", "Ru 0.000 0.008 -4.243", "Ru 2.703 2.438 2.282", "Ru -2.703 2.438 2.282", "Ru 0.000 0.882 4.390", "Ru -2.706 -3.116 -2.130", "Ru 2.706 -3.116 -2.130", "Ru 4.056 -0.774 -2.127", "Ru -4.056 -0.774 -2.127", "Ru -1.352 3.912 -2.129", "Ru 0.000 -4.673 -0.028", "Ru -4.055 -2.336 -0.021"], "at_the_reference": ["Rh 0.000 0.000 0.000", "Ru 0.000 -1.564 2.138", "Ru 1.355 0.783 2.138", "Ru -1.355 0.783 2.138", "Ru 0.000 -1.565 -2.144", "Ru 1.356 0.783 -2.144", "Ru -1.356 0.783 -2.144", "Ru 2.710 0.003 0.002", "Ru -1.353 -2.348 0.002", "Ru 1.353 -2.348 0.002", "Ru -2.710 0.003 0.002", "Ru 1.358 2.346 0.002", "Ru -1.358 2.346 0.002", "Ru -2.703 -1.560 2.124", "Ru 2.703 -1.560 2.124", "Ru 0.000 3.121 2.124", "Ru -2.704 -1.560 -2.129", "Ru 2.704 -1.560 -2.129", "Ru 0.000 3.122 -2.129", "Ru 0.000 0.000 4.259", "Ru 0.000 0.000 -4.279", "Ru 1.353 -3.905 2.126", "Ru 2.705 3.124 2.126", "Ru -2.705 3.124 2.126", "Ru -1.353 -3.904 -2.131", "Ru 1.353 -3.904 -2.131", "Ru -2.705 3.124 -2.131", "Ru 0.000 -4.684 0.002", "Ru -4.056 2.342 0.002"]}, "notes_on_the_results": {"doubts": ["The two farthest sites differ by 0.040 eV, or 22% of the largest energy near the fault, so the reference is that uncertain."]}, "run_times": ["r²SCAN relaxation of the perfect crystal, in the DFT code (2 atoms): 19 s on 8 vCPUs (AMD EPYC).", "r²SCAN single points of the perfect crystal, in the DFT code (10 atoms): 38 s on 8 vCPUs (AMD EPYC).", "r²SCAN relaxations and single points along a slip, in the DFT code, 2 runs (10 atoms): 110 to 1,107 s each on 16 vCPUs (AMD EPYC).", "a search of a guest's sites and forms on the learned potential PET-MAD (120 atoms): 69 s on 16 vCPUs (AMD EPYC).", "r²SCAN runs of the wide cell without a guest, in the DFT code, 2 runs (120 atoms): 156 to 1,197 s each on 16 vCPUs (AMD EPYC).", "r²SCAN relaxation and single point of a guest at one site, in the DFT code, 5 runs (120 atoms): 2,091 to 2,895 s each on 16 vCPUs (AMD EPYC).", "PBEsol search for the perfect crystal's volume, in the DFT code (2 atoms): 7 s on 8 vCPUs (AMD EPYC).", "PBEsol single points on r²SCAN's structures, in the DFT code, 3 runs (120 atoms): 738 to 2,041 s each on 16 vCPUs (AMD EPYC, Intel Xeon).", "RPBE search for the perfect crystal's volume, in the DFT code (2 atoms): 9 s on 8 vCPUs (AMD EPYC).", "RPBE single points on r²SCAN's structures, in the DFT code, 3 runs (120 atoms): 1,265 to 1,625 s each on 16 vCPUs (Intel Xeon)."]}